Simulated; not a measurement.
{"material": "R3m BaTiO₃(11-20) on Cm AlGa₃N₄(010) [wurtzite (11-20)]", "family": "junctions of semiconductors and insulators", "design": {"substrate": "AlGa3N4", "film": "BaTiO3 R3m", "fit": 1}, "method": "One abrupt interface between two stoichiometric slabs in vacuum, at 0 K, with the film strained to the substrate. The bulk runs that line the slabs up are on that build too, but HSE06's edges are from an earlier one, and keep the places that they have there against the middle of r²SCAN+rVV10's gap. Indices are on the axes of each space group's standard setting. Each crystal was relaxed beforehand in r²SCAN+rVV10 in VASP. The learned potential PET-MAD ranked its faces and endings, and with D3 chose the arrangement, and but for magnetic metals and some other magnets set the film's thinning and inner displacements and each slab's far face, which DFT at first holds as they are. On earlier builds of our DFT code (PAW, 480 eV, dipole correction), r²SCAN+rVV10 first relaxed up to 6 Å on each side of the interface, and the same atoms of each slab alone, for up to three pairs of endings. The reported pair is the one that then had the highest work of separation less the cost of its two cuts, which is the potential's less what the bare slabs gain in DFT. Our DFT code's own optimiser moved every atom of the film, in the joined cell and alone, and the substrate's outer layers in the joined cell. The bare substrate stayed as it was. Band edges are those of the unstrained bulk crystals in HSE06, plus any spin–orbit shift, lined up by the atoms' potentials in each slab's middle, and followed to the interface along any field there. The spin–orbit shifts of AlGa₃N₄ and BaTiO₃ are from r²SCAN in VASP.", "check_against_measurements": {"summary": "The valence offsets were compared with published measurements on 103 pairs, whatever face was measured, and the conduction offsets on 40, many of them derived from measured gaps. They were 0.91 and 0.93 eV off (root mean square). Half of the valence offsets were within 0.38 eV, but 19 missed by over 1 eV, and the worst by 3.9 eV. Sorted afterwards, those with a face that is said to be made neutral by a partly filled plane, or with a warning of a field, did no better than predicting no change, and those with a gap of over 6 eV were about 1.2 eV off. The work and the dipole are unchecked. About a fifth of the library was added after this comparison: most of its magnets, ordered alloys and semimetals, every crystal of over 24 atoms, and those with Pr, Nd or a noble gas.", "properties": {"valence offset": {"bar": "missed, with a mean error in a change of 0.92 eV, against a bar of 0.35 and 1.76 for predicting no change", "least_change_taken_as_resolved": "0.95 eV"}, "conduction offset": {"bar": "missed, with a mean error in a change of 0.70 eV, against a bar of 0.35 and 1.42 for predicting no change", "least_change_taken_as_resolved": "0.95 eV"}}}, "known_limit": "Our DFT code often warns that a k-mesh, which is shifted off Γ, lacks the crystal's symmetry. For 107 bulk crystals with that warning, the HSE06 gaps were within 0.1 eV of VASP's. Its effect on the slabs is untested.", "warnings": ["AlGa₃N₄ is a small ordered cell, which stands for a crystal whose mixed atoms are usually disordered. Its gap and band edges may differ from a random one's by a few tenths of an eV.", "Nothing tests how far the two crystals would react in time, or whether this interface could be grown. Other faces, endings or oxygen contents can give very different values."], "caution": "Some of these results are doubtful; see the notes after them.", "substrate": {"formula": "AlGa3N4", "space_group": "Cm", "lattice_lengths_A": [11.642, 3.161, 5.475], "face": "(010)", "cells_in_the_ending": 1, "outer_planes_before_relaxing": "AlGa₃N₄, AlGa₃N₄ at 1.6 Å", "on_the_relaxed_bare_face": "each element's outermost atom lies at a depth of 0.0 Å for N, 0.2 Å for Ga and 0.3 Å for Al", "hse06_gap_eV": 3.73, "r2scan_rvv10_gap_without_spin_orbit_coupling_eV": 2.89, "spin_orbit_coupling_included": true, "bare_ionisation_energy_eV": 6.67, "bare_electron_affinity_eV": 2.93}, "film": {"formula": "BaTiO3", "space_group": "R3m", "lattice_lengths_A": [5.654, 5.654, 6.944], "face": "(11-20)", "cells_in_the_ending": 1, "outer_planes_before_relaxing": "O, BaTiO at 1.4 Å, O₂ at 2.8 Å (the cut goes through a plane of O₂, and leaves it partly filled, with O)", "on_the_relaxed_bare_face": "each element's outermost atom lies at a depth of 0.0 Å for O, 1.0 Å for Ba and 1.3 Å for Ti", "note": "The lattice lengths are the unstrained crystal's, and the bare levels the strained film's.", "hse06_gap_eV": 3.67, "r2scan_rvv10_gap_without_spin_orbit_coupling_eV": 2.59, "spin_orbit_coupling_included": true, "bare_ionisation_energy_eV": 7.02, "bare_electron_affinity_eV": 3.35}, "fit": "5 cells of BaTiO₃(11-20) on 2 of AlGa₃N₄(010), with [1-102] along [001], in 112.5 Å² and 367 atoms; the film is strained by +2.7% and −3.3% in the plane, and started at +0.0% along its normal", "values": {"valence_offset_eV": -1.54, "conduction_offset_eV": -1.61, "work_of_separation_J_per_m2": 1.65, "shortest_distance_across_A": 1.75, "interface_dipole_eV": -1.19, "alignment": "staggered (type II), with the lower conduction edge in BaTiO₃ and the higher valence edge in AlGa₃N₄"}, "standard_errors": {}, "definitions": {"valence_offset_eV": "The film's valence edge less the substrate's.", "conduction_offset_eV": "The film's conduction edge less the substrate's.", "work_of_separation_J_per_m2": "The energy to part the interface into two relaxed slabs, with the film still strained.", "shortest_distance_across_A": "The shortest distance between an atom of the substrate and one of the film.", "interface_dipole_eV": "How far joining raises the film's levels against the substrate's, from where a common vacuum level puts them."}, "search": ["the learned potential PET-MAD, with D3's dispersion, relaxed 32 placings, and has a work of separation of 1.62 J/m² for this one", "AlGa₃N₄ ends, before relaxing and in one cell of its face, in AlGa₃N₄, AlGa₃N₄ at 1.6 Å", "BaTiO₃ ends, before relaxing and in one cell of its face, in O, BaTiO at 1.4 Å, O₂ at 2.8 Å (the cut goes through a plane of O₂, and leaves it partly filled, with O)", "AlGa₃N₄'s indices are on its ordered cell's axes, and its (010) is the (11-20) face of its parent wurtzite"], "other_endings": [], "bonding": "shortest distance across 1.75 Å (O–Al, the film's atom first); contacts within 1.17 times their covalent radii and 0.7 Å of both atoms' shortest: O–Al 1.8 per nm² at 1.75–1.84 Å, O–Ga 4.4 per nm² at 1.89–2.01 Å, Ti–N 1.8 per nm² at 1.95–2.12 Å, Ba–N 5.3 per nm² at 2.74–3.16 Å, Ba–Ga 0.9 per nm² at 3.15 Å", "structure": {"cell_A": [[5.475, 0.0, 0.0], [0.002, 20.548, 0.0], [0.0, 0.0, 51.84]], "symbols": "Ga Ga Ga Al N N N N Ga Ga Ga Al N N N N Ga Ga Ga Al N N N N Ga Ga Ga Al N N N N Ga Ga Ga Al N N N N Ga Ga Ga Al N N N N Ga Ga Ga Al N N N N Ga Ga Ga Al N N N N Ga Ga Ga Al N N N N Ga Ga Ga Al N N N N Ga Ga Ga Al N N N N Ga Ga Ga Al N N N N Ga Ga Ga Al N N N N Ga Ga Ga Al N N N N Ga Ga Ga Al N N N N Ga Ga Ga Al N N N N Ga Ga Ga Al N N N N Ga Ga Ga Al N N N N Ga Ga Ga Al N N N N Ga Ga Ga Al N N N N Ga Ga Ga Al N N N N Ga Ga Ga Al N N N N Ga Ga Ga Al N N N N Ga Ga Ga Al N N N N O Ba Ti O O O Ba Ti O O O Ba Ti O O O Ba Ti O O O Ba Ti O O O Ba Ti O O O Ba Ti O O O Ba Ti O O O Ba Ti O O O Ba Ti O O O Ba Ti O O O Ba Ti O O O Ba Ti O O O Ba Ti O O O Ba Ti O O O Ba Ti O O O Ba Ti O O O Ba Ti O O O Ba Ti O O O Ba Ti O O O Ba Ti O O O Ba Ti O O O Ba Ti O O O Ba Ti O O O Ba Ti O O O Ba Ti O O O Ba Ti O O O Ba Ti O O O Ba Ti O O O Ba Ti O O O Ba Ti O O O Ba Ti O O O Ba Ti O O O Ba Ti O O O Ba Ti O O", "substrate_atoms": 192, "positions_from_the_learned_potential_A": [[2.54, 5.03, 7.06], [1.08, 2.45, 7.07], [2.56, 20.45, 7.06], [1.09, 7.61, 7.09], [2.76, 3.22, 6.92], [0.88, 0.65, 6.81], [2.71, 8.36, 6.86], [0.9, 5.85, 6.85], [5.45, 10.28, 8.38], [3.67, 7.72, 8.39], [5.46, 5.15, 8.38], [3.66, 2.59, 8.41], [0.04, 8.32, 8.44], [3.65, 5.78, 8.42], [5.44, 3.2, 8.43], [3.65, 0.69, 8.42], [2.73, 5.14, 10.03], [0.92, 2.58, 10.04], [2.74, 0.01, 10.03], [0.92, 7.72, 10.03], [2.78, 3.17, 10.02], [0.9, 0.63, 10.0], [2.71, 8.34, 10.01], [0.91, 5.81, 10.0], [5.48, 10.27, 11.59], [3.65, 7.72, 11.59], [0.01, 5.16, 11.59], [3.65, 2.59, 11.59], [0.04, 8.31, 11.59], [3.65, 5.77, 11.59], [5.44, 3.21, 11.59], [3.66, 0.69, 11.59], [2.74, 5.14, 13.17], [0.91, 2.58, 13.17], [2.75, 0.02, 13.17], [0.92, 7.72, 13.17], [2.78, 3.17, 13.17], [0.91, 0.64, 13.17], [2.7, 8.34, 13.17], [0.92, 5.83, 13.17], [5.48, 10.27, 14.75], [3.65, 7.72, 14.75], [0.01, 5.16, 14.75], [3.65, 2.59, 14.75], [0.04, 8.31, 14.75], [3.65, 5.77, 14.75], [5.44, 3.21, 14.75], [3.66, 0.69, 14.75], [2.74, 5.14, 16.33], [0.91, 2.58, 16.33], [2.75, 0.02, 16.33], [0.92, 7.72, 16.33], [2.78, 3.17, 16.33], [0.91, 0.64, 16.33], [2.7, 8.34, 16.33], [0.92, 5.83, 16.33], [5.48, 10.27, 17.91], [3.65, 7.72, 17.91], [0.01, 5.16, 17.91], [3.65, 2.59, 17.91], [0.04, 8.31, 17.91], [3.65, 5.77, 17.91], [5.44, 3.21, 17.91], [3.66, 0.69, 17.91], [2.74, 5.15, 19.53], [0.94, 2.6, 19.5], [2.78, 0.02, 19.48], [0.9, 7.72, 19.48], [2.8, 3.19, 19.5], [0.96, 0.66, 19.44], [2.68, 8.34, 19.48], [0.92, 5.82, 19.5], [5.43, 10.27, 21.03], [3.61, 7.73, 21.07], [0.0, 5.16, 21.08], [3.7, 2.6, 21.07], [5.46, 8.32, 21.01], [3.63, 5.78, 21.16], [0.02, 3.21, 21.09], [3.73, 0.7, 21.01], [2.71, 5.15, 22.78], [0.99, 2.64, 22.73], [2.87, 0.0, 22.62], [0.81, 7.77, 22.64], [2.85, 3.21, 22.67], [1.1, 0.69, 22.54], [2.59, 8.36, 22.62], [0.9, 5.88, 22.65], [5.37, 10.28, 24.08], [3.57, 7.74, 24.13], [5.43, 5.24, 24.16], [3.9, 2.51, 24.09], [5.3, 8.4, 24.06], [3.53, 5.83, 24.55], [0.06, 3.35, 24.26], [3.95, 0.68, 24.02], [2.54, 15.3, 7.06], [1.08, 12.72, 7.07], [2.56, 10.17, 7.06], [1.09, 17.89, 7.09], [2.76, 13.49, 6.92], [0.88, 10.92, 6.81], [2.71, 18.64, 6.86], [0.9, 16.13, 6.85], [5.45, 0.0, 8.38], [3.67, 17.99, 8.39], [5.46, 15.43, 8.38], [3.67, 12.86, 8.41], [0.04, 18.6, 8.44], [3.65, 16.06, 8.42], [5.44, 13.48, 8.43], [3.65, 10.96, 8.42], [2.73, 15.41, 10.03], [0.92, 12.86, 10.04], [2.74, 10.29, 10.03], [0.92, 17.99, 10.03], [2.78, 13.45, 10.02], [0.9, 10.91, 10.0], [2.71, 18.61, 10.01], [0.91, 16.09, 10.0], [5.48, 20.55, 11.59], [3.65, 17.99, 11.59], [0.01, 15.43, 11.59], [3.65, 12.86, 11.59], [0.04, 18.59, 11.59], [3.65, 16.05, 11.59], [5.44, 13.48, 11.59], [3.66, 10.96, 11.59], [2.74, 15.41, 13.17], [0.92, 12.86, 13.17], [2.75, 10.29, 13.17], [0.92, 18.0, 13.17], [2.78, 13.45, 13.17], [0.91, 10.91, 13.17], [2.7, 18.62, 13.17], [0.92, 16.1, 13.17], [5.48, 20.55, 14.75], [3.65, 17.99, 14.75], [0.01, 15.43, 14.75], [3.65, 12.86, 14.75], [0.04, 18.59, 14.75], [3.65, 16.05, 14.75], [5.44, 13.48, 14.75], [3.66, 10.96, 14.75], [2.74, 15.41, 16.33], [0.92, 12.86, 16.33], [2.75, 10.29, 16.33], [0.92, 18.0, 16.33], [2.78, 13.45, 16.33], [0.91, 10.91, 16.33], [2.7, 18.62, 16.33], [0.92, 16.1, 16.33], [5.48, 20.55, 17.91], [3.65, 17.99, 17.91], [0.01, 15.43, 17.91], [3.65, 12.86, 17.91], [0.04, 18.59, 17.91], [3.65, 16.05, 17.91], [5.44, 13.48, 17.91], [3.66, 10.96, 17.91], [2.74, 15.41, 19.51], [0.9, 12.86, 19.49], [2.73, 10.3, 19.49], [0.94, 17.99, 19.49], [2.75, 13.45, 19.48], [0.9, 10.92, 19.48], [2.73, 18.61, 19.49], [0.92, 16.1, 19.49], [0.07, 0.02, 20.99], [3.7, 17.97, 21.05], [5.47, 15.42, 21.05], [3.59, 12.88, 21.09], [0.09, 18.59, 21.08], [3.64, 16.03, 21.11], [5.38, 13.48, 21.02], [3.62, 10.97, 21.1], [2.72, 15.41, 22.76], [0.79, 12.85, 22.63], [2.67, 10.3, 22.65], [1.0, 17.92, 22.66], [2.63, 13.44, 22.64], [0.86, 10.92, 22.59], [2.76, 18.6, 22.62], [0.9, 16.05, 22.65], [0.03, 20.32, 23.76], [3.78, 17.95, 24.11], [5.34, 15.22, 24.06], [3.45, 12.88, 24.22], [0.17, 18.54, 24.21], [3.64, 16.05, 24.38], [5.2, 13.35, 24.09], [3.54, 10.95, 24.36], [0.91, 6.53, 45.03], [5.03, 4.4, 44.04], [2.09, 6.38, 43.74], [2.37, 4.52, 43.82], [0.96, 6.5, 42.34], [3.77, 6.56, 42.55], [2.24, 4.38, 41.0], [4.94, 6.35, 41.04], [4.97, 4.53, 41.05], [3.6, 6.52, 39.62], [0.86, 6.52, 39.65], [4.98, 4.39, 38.2], [2.27, 6.38, 38.18], [2.22, 4.53, 38.21], [0.86, 6.52, 36.79], [3.6, 6.52, 36.82], [2.25, 4.39, 35.37], [5.01, 6.38, 35.36], [4.96, 4.53, 35.38], [3.6, 6.52, 33.97], [0.86, 6.52, 33.99], [4.98, 4.39, 32.54], [2.27, 6.38, 32.53], [2.22, 4.53, 32.56], [0.79, 6.53, 31.15], [3.5, 6.55, 31.1], [2.24, 4.49, 29.72], [5.04, 6.41, 29.67], [4.92, 4.52, 29.73], [3.61, 6.51, 27.95], [0.85, 6.53, 28.43], [5.01, 4.31, 27.0], [2.47, 6.04, 26.36], [2.2, 4.37, 27.02], [0.82, 6.16, 25.65], [0.91, 2.42, 45.03], [5.03, 0.29, 44.04], [2.09, 2.27, 43.74], [2.37, 0.41, 43.82], [0.96, 2.39, 42.34], [3.77, 2.45, 42.55], [2.24, 0.27, 41.0], [4.94, 2.24, 41.04], [4.97, 0.42, 41.05], [3.6, 2.41, 39.62], [0.86, 2.41, 39.65], [4.98, 0.28, 38.2], [2.27, 2.27, 38.18], [2.22, 0.42, 38.21], [0.86, 2.41, 36.79], [3.6, 2.41, 36.82], [2.24, 0.28, 35.37], [5.01, 2.27, 35.36], [4.96, 0.42, 35.38], [3.6, 2.41, 33.97], [0.86, 2.41, 33.99], [4.98, 0.28, 32.54], [2.27, 2.27, 32.53], [2.22, 0.42, 32.56], [0.86, 2.43, 31.13], [3.59, 2.42, 31.17], [2.2, 0.3, 29.81], [4.99, 2.26, 29.8], [4.96, 0.43, 29.81], [3.5, 2.32, 28.45], [0.7, 2.41, 28.3], [4.8, 0.34, 26.74], [2.26, 2.27, 27.14], [2.03, 0.4, 27.0], [3.32, 2.55, 25.75], [0.91, 18.86, 45.03], [5.03, 16.73, 44.04], [2.09, 18.71, 43.74], [2.37, 16.84, 43.82], [0.96, 18.83, 42.34], [3.77, 18.88, 42.55], [2.24, 16.71, 41.0], [4.94, 18.68, 41.04], [4.97, 16.86, 41.05], [3.6, 18.85, 39.62], [0.86, 18.84, 39.65], [4.98, 16.72, 38.2], [2.27, 18.71, 38.18], [2.22, 16.86, 38.21], [0.86, 18.85, 36.79], [3.6, 18.84, 36.82], [2.25, 16.72, 35.37], [5.01, 18.71, 35.36], [4.96, 16.86, 35.38], [3.6, 18.85, 33.97], [0.86, 18.84, 33.99], [4.98, 16.72, 32.54], [2.27, 18.71, 32.53], [2.22, 16.86, 32.56], [0.87, 18.86, 31.12], [3.6, 18.85, 31.17], [2.27, 16.66, 29.77], [5.01, 18.73, 29.77], [5.01, 16.91, 29.7], [3.52, 18.98, 28.43], [0.68, 18.94, 28.25], [4.96, 16.94, 26.89], [2.28, 18.84, 27.13], [2.24, 16.94, 27.15], [3.28, 18.86, 25.68], [0.91, 14.75, 45.03], [5.03, 12.62, 44.04], [2.09, 14.6, 43.74], [2.37, 12.73, 43.82], [0.96, 14.72, 42.34], [3.77, 14.77, 42.55], [2.24, 12.6, 41.0], [4.94, 14.57, 41.04], [4.97, 12.75, 41.05], [3.6, 14.74, 39.62], [0.86, 14.73, 39.65], [4.98, 12.61, 38.2], [2.27, 14.6, 38.18], [2.22, 12.75, 38.21], [0.86, 14.74, 36.79], [3.6, 14.73, 36.82], [2.25, 12.61, 35.37], [5.01, 14.6, 35.36], [4.96, 12.75, 35.38], [3.6, 14.74, 33.97], [0.86, 14.73, 33.99], [4.98, 12.61, 32.54], [2.27, 14.6, 32.53], [2.22, 12.75, 32.56], [0.91, 14.74, 31.11], [3.65, 14.72, 31.09], [2.3, 12.56, 29.57], [5.0, 14.55, 29.65], [4.98, 12.72, 29.68], [3.83, 14.8, 28.22], [1.11, 14.61, 28.25], [5.3, 12.69, 26.76], [2.24, 15.0, 26.72], [2.84, 13.42, 25.87], [0.85, 15.25, 25.67], [0.91, 10.64, 45.03], [5.03, 8.51, 44.04], [2.09, 10.49, 43.74], [2.37, 8.62, 43.82], [0.96, 10.61, 42.34], [3.77, 10.67, 42.55], [2.24, 8.49, 41.0], [4.94, 10.46, 41.04], [4.97, 8.64, 41.05], [3.6, 10.63, 39.62], [0.86, 10.63, 39.65], [4.98, 8.5, 38.2], [2.27, 10.49, 38.18], [2.22, 8.64, 38.21], [0.86, 10.63, 36.79], [3.6, 10.63, 36.82], [2.25, 8.5, 35.37], [5.01, 10.49, 35.36], [4.96, 8.64, 35.38], [3.6, 10.63, 33.97], [0.86, 10.63, 33.99], [4.98, 8.5, 32.54], [2.27, 10.49, 32.53], [2.22, 8.64, 32.56], [0.81, 10.61, 31.19], [3.5, 10.66, 31.06], [2.29, 8.47, 29.58], [5.12, 10.47, 29.77], [4.91, 8.62, 29.7], [3.5, 10.63, 27.5], [0.79, 10.61, 28.46], [5.34, 8.4, 26.85], [2.67, 10.23, 25.95], [2.76, 8.35, 25.85], [0.93, 10.64, 25.65]], "relaxed_positions_A": [[2.54, 5.03, 7.06], [1.08, 2.45, 7.07], [2.56, 20.45, 7.06], [1.09, 7.61, 7.09], [2.76, 3.22, 6.92], [0.88, 0.65, 6.81], [2.71, 8.36, 6.86], [0.9, 5.85, 6.85], [5.45, 10.28, 8.38], [3.67, 7.72, 8.39], [5.46, 5.15, 8.38], [3.66, 2.59, 8.41], [0.04, 8.32, 8.44], [3.65, 5.78, 8.42], [5.44, 3.2, 8.43], [3.65, 0.69, 8.42], [2.73, 5.14, 10.03], [0.92, 2.58, 10.04], [2.74, 0.01, 10.03], [0.92, 7.72, 10.03], [2.78, 3.17, 10.02], [0.9, 0.63, 10.0], [2.71, 8.34, 10.01], [0.91, 5.81, 10.0], [5.48, 10.27, 11.59], [3.65, 7.72, 11.59], [0.01, 5.16, 11.59], [3.65, 2.59, 11.59], [0.04, 8.31, 11.59], [3.65, 5.77, 11.59], [5.44, 3.21, 11.59], [3.66, 0.69, 11.59], [2.74, 5.14, 13.17], [0.91, 2.58, 13.17], [2.75, 0.02, 13.17], [0.92, 7.72, 13.17], [2.78, 3.17, 13.17], [0.91, 0.64, 13.17], [2.7, 8.34, 13.17], [0.92, 5.83, 13.17], [5.48, 10.27, 14.75], [3.65, 7.72, 14.75], [0.01, 5.16, 14.75], [3.65, 2.59, 14.75], [0.04, 8.31, 14.75], [3.65, 5.77, 14.75], [5.44, 3.21, 14.75], [3.66, 0.69, 14.75], [2.74, 5.14, 16.33], [0.91, 2.58, 16.33], [2.75, 0.02, 16.33], [0.92, 7.72, 16.33], [2.78, 3.17, 16.33], [0.91, 0.64, 16.33], [2.7, 8.34, 16.33], [0.92, 5.83, 16.33], [5.48, 10.27, 17.91], [3.65, 7.72, 17.91], [0.01, 5.16, 17.91], [3.65, 2.59, 17.91], [0.04, 8.31, 17.91], [3.65, 5.77, 17.91], [5.44, 3.21, 17.91], [3.66, 0.69, 17.91], [2.74, 5.14, 19.53], [0.93, 2.6, 19.5], [2.78, 0.01, 19.49], [0.9, 7.72, 19.48], [2.8, 3.19, 19.5], [0.96, 0.65, 19.45], [2.69, 8.34, 19.49], [0.92, 5.82, 19.5], [5.43, 10.27, 21.03], [3.61, 7.72, 21.08], [-0.0, 5.15, 21.08], [3.69, 2.59, 21.07], [5.46, 8.32, 21.02], [3.63, 5.78, 21.17], [0.01, 3.21, 21.09], [3.73, 0.69, 21.02], [2.7, 5.14, 22.79], [0.98, 2.63, 22.73], [2.87, -0.0, 22.64], [0.81, 7.77, 22.64], [2.84, 3.21, 22.68], [1.09, 0.68, 22.56], [2.59, 8.36, 22.64], [0.9, 5.88, 22.65], [5.37, 10.27, 24.08], [3.57, 7.74, 24.15], [5.41, 5.23, 24.15], [3.88, 2.5, 24.1], [5.31, 8.39, 24.07], [3.52, 5.83, 24.57], [0.05, 3.34, 24.26], [3.94, 0.67, 24.04], [2.54, 15.3, 7.06], [1.08, 12.72, 7.07], [2.56, 10.17, 7.06], [1.09, 17.89, 7.09], [2.76, 13.49, 6.92], [0.88, 10.92, 6.81], [2.71, 18.64, 6.86], [0.9, 16.13, 6.85], [5.45, 0.0, 8.38], [3.67, 17.99, 8.39], [5.46, 15.43, 8.38], [3.67, 12.86, 8.41], [0.04, 18.6, 8.44], [3.65, 16.06, 8.42], [5.44, 13.48, 8.43], [3.65, 10.96, 8.42], [2.73, 15.41, 10.03], [0.92, 12.86, 10.04], [2.74, 10.29, 10.03], [0.92, 17.99, 10.03], [2.78, 13.45, 10.02], [0.9, 10.91, 10.0], [2.71, 18.61, 10.01], [0.91, 16.09, 10.0], [5.48, 20.55, 11.59], [3.65, 17.99, 11.59], [0.01, 15.43, 11.59], [3.65, 12.86, 11.59], [0.04, 18.59, 11.59], [3.65, 16.05, 11.59], [5.44, 13.48, 11.59], [3.66, 10.96, 11.59], [2.74, 15.41, 13.17], [0.92, 12.86, 13.17], [2.75, 10.29, 13.17], [0.92, 18.0, 13.17], [2.78, 13.45, 13.17], [0.91, 10.91, 13.17], [2.7, 18.62, 13.17], [0.92, 16.1, 13.17], [5.48, 20.55, 14.75], [3.65, 17.99, 14.75], [0.01, 15.43, 14.75], [3.65, 12.86, 14.75], [0.04, 18.59, 14.75], [3.65, 16.05, 14.75], [5.44, 13.48, 14.75], [3.66, 10.96, 14.75], [2.74, 15.41, 16.33], [0.92, 12.86, 16.33], [2.75, 10.29, 16.33], [0.92, 18.0, 16.33], [2.78, 13.45, 16.33], [0.91, 10.91, 16.33], [2.7, 18.62, 16.33], [0.92, 16.1, 16.33], [5.48, 20.55, 17.91], [3.65, 17.99, 17.91], [0.01, 15.43, 17.91], [3.65, 12.86, 17.91], [0.04, 18.59, 17.91], [3.65, 16.05, 17.91], [5.44, 13.48, 17.91], [3.66, 10.96, 17.91], [2.74, 15.41, 19.51], [0.9, 12.86, 19.49], [2.73, 10.3, 19.49], [0.94, 17.99, 19.49], [2.75, 13.45, 19.49], [0.9, 10.91, 19.48], [2.73, 18.61, 19.49], [0.92, 16.1, 19.49], [0.07, 0.01, 21.0], [3.7, 17.97, 21.06], [5.48, 15.41, 21.05], [3.6, 12.88, 21.09], [0.09, 18.58, 21.08], [3.64, 16.03, 21.12], [5.38, 13.47, 21.02], [3.62, 10.96, 21.1], [2.72, 15.41, 22.77], [0.79, 12.85, 22.63], [2.68, 10.3, 22.65], [0.99, 17.92, 22.66], [2.64, 13.44, 22.65], [0.87, 10.92, 22.59], [2.76, 18.59, 22.63], [0.9, 16.04, 22.66], [0.01, 20.31, 23.78], [3.77, 17.94, 24.13], [5.34, 15.22, 24.08], [3.46, 12.88, 24.23], [0.15, 18.53, 24.21], [3.63, 16.04, 24.4], [5.21, 13.35, 24.1], [3.55, 10.94, 24.36], [1.01, 6.55, 44.97], [5.14, 4.44, 43.99], [2.2, 6.42, 43.69], [2.47, 4.53, 43.76], [1.08, 6.53, 42.28], [3.9, 6.57, 42.53], [2.35, 4.42, 40.96], [5.02, 6.38, 40.99], [5.09, 4.55, 41.02], [3.71, 6.54, 39.64], [0.98, 6.55, 39.56], [5.06, 4.43, 38.18], [2.29, 6.4, 38.14], [2.34, 4.55, 38.17], [0.98, 6.55, 36.77], [3.71, 6.56, 36.78], [2.32, 4.45, 35.35], [5.04, 6.4, 35.31], [5.06, 4.56, 35.36], [3.71, 6.56, 33.96], [0.95, 6.57, 33.97], [5.04, 4.47, 32.52], [2.29, 6.42, 32.45], [2.31, 4.56, 32.55], [0.93, 6.56, 31.15], [3.63, 6.56, 31.09], [2.28, 4.5, 29.74], [5.04, 6.42, 29.53], [5.01, 4.56, 29.7], [3.75, 6.52, 28.06], [0.98, 6.56, 28.39], [5.02, 4.27, 26.98], [2.43, 6.06, 26.38], [2.25, 4.42, 27.05], [0.82, 6.14, 25.63], [0.99, 2.43, 44.96], [5.14, 0.33, 43.99], [2.19, 2.32, 43.69], [2.46, 0.43, 43.76], [1.09, 2.42, 42.27], [3.9, 2.46, 42.52], [2.35, 0.3, 40.96], [5.02, 2.28, 41.01], [5.09, 0.45, 41.01], [3.7, 2.43, 39.63], [0.97, 2.44, 39.54], [5.06, 0.3, 38.19], [2.29, 2.3, 38.19], [2.34, 0.45, 38.16], [0.98, 2.45, 36.75], [3.72, 2.46, 36.78], [2.33, 0.3, 35.39], [5.05, 2.31, 35.4], [5.07, 0.47, 35.38], [3.68, 2.46, 33.98], [0.94, 2.47, 33.95], [5.06, 0.31, 32.62], [2.32, 2.33, 32.63], [2.31, 0.48, 32.59], [0.94, 2.47, 31.13], [3.67, 2.47, 31.19], [2.28, 0.33, 29.88], [5.05, 2.28, 29.87], [5.03, 0.44, 29.84], [3.56, 2.33, 28.46], [0.75, 2.42, 28.29], [4.85, 0.35, 26.8], [2.3, 2.26, 27.18], [2.09, 0.4, 27.04], [3.29, 2.58, 25.75], [0.99, 18.87, 44.96], [5.14, 16.76, 43.99], [2.19, 18.75, 43.68], [2.47, 16.87, 43.75], [1.08, 18.86, 42.26], [3.9, 18.9, 42.51], [2.35, 16.73, 40.96], [5.02, 18.71, 41.01], [5.1, 16.88, 41.0], [3.71, 18.86, 39.62], [0.98, 18.87, 39.53], [5.07, 16.71, 38.17], [2.3, 18.7, 38.18], [2.34, 16.87, 38.16], [0.98, 18.86, 36.75], [3.73, 18.87, 36.78], [2.34, 16.69, 35.35], [5.06, 18.69, 35.39], [5.08, 16.86, 35.35], [3.69, 18.87, 33.98], [0.95, 18.87, 33.95], [5.08, 16.68, 32.53], [2.35, 18.69, 32.61], [2.34, 16.87, 32.56], [0.96, 18.86, 31.15], [3.69, 18.87, 31.2], [2.35, 16.69, 29.78], [5.08, 18.75, 29.84], [5.08, 16.91, 29.71], [3.58, 19.0, 28.47], [0.73, 18.96, 28.27], [5.02, 16.99, 26.9], [2.33, 18.88, 27.18], [2.28, 16.95, 27.16], [3.31, 18.87, 25.7], [1.0, 14.76, 44.95], [5.14, 12.65, 43.98], [2.19, 14.63, 43.68], [2.47, 12.76, 43.75], [1.08, 14.74, 42.26], [3.89, 14.79, 42.5], [2.35, 12.62, 40.95], [5.02, 14.59, 40.99], [5.09, 12.76, 41.0], [3.71, 14.75, 39.61], [0.98, 14.76, 39.53], [5.06, 12.61, 38.16], [2.29, 14.59, 38.14], [2.34, 12.76, 38.15], [0.99, 14.74, 36.74], [3.73, 14.75, 36.75], [2.33, 12.61, 35.32], [5.05, 14.57, 35.32], [5.07, 12.75, 35.33], [3.73, 14.73, 33.92], [0.99, 14.73, 33.91], [5.07, 12.62, 32.48], [2.31, 14.55, 32.46], [2.33, 12.73, 32.47], [1.0, 14.74, 31.1], [3.74, 14.73, 31.05], [2.38, 12.56, 29.5], [5.06, 14.57, 29.6], [5.06, 12.72, 29.64], [3.89, 14.81, 28.18], [1.16, 14.63, 28.26], [5.34, 12.71, 26.75], [2.27, 15.04, 26.7], [2.84, 13.41, 25.87], [0.86, 15.27, 25.68], [1.0, 10.66, 44.96], [5.14, 8.54, 43.99], [2.19, 10.53, 43.68], [2.47, 8.65, 43.75], [1.08, 10.64, 42.26], [3.89, 10.68, 42.5], [2.35, 8.51, 40.96], [5.02, 10.49, 41.0], [5.09, 8.66, 41.01], [3.71, 10.65, 39.6], [0.98, 10.66, 39.53], [5.06, 8.51, 38.17], [2.3, 10.49, 38.15], [2.34, 8.66, 38.16], [0.97, 10.65, 36.73], [3.71, 10.66, 36.73], [2.33, 8.51, 35.33], [5.08, 10.49, 35.33], [5.07, 8.66, 35.34], [3.7, 10.64, 33.88], [0.96, 10.65, 33.92], [5.06, 8.48, 32.5], [2.37, 10.48, 32.51], [2.33, 8.65, 32.49], [0.89, 10.62, 31.14], [3.58, 10.66, 31.01], [2.35, 8.5, 29.59], [5.19, 10.49, 29.75], [4.99, 8.63, 29.67], [3.57, 10.65, 27.49], [0.87, 10.61, 28.41], [5.38, 8.43, 26.84], [2.68, 10.26, 25.96], [2.78, 8.37, 25.89], [0.94, 10.64, 25.63]], "largest_force_eV_per_A": 0.016}, "notes_on_the_results": {"warnings": ["BaTiO₃'s bare levels, and so the dipole, are those of its partly filled plane, and may be far from a real surface's. So may the line-up, where the crystals hardly bond.", "The joined cell has rearranged, moving an atom of O in BaTiO₃ by 2.4 Å, and another search could end elsewhere.", "Alone, the slab of BaTiO₃ has rearranged, moving an atom of O by 2.7 Å, much as in the joined cell. Its bare levels are that slab's, and the work is measured against it.", "The film is thin, and has vacuum above it, so one under an electrode could keep more polarisation. Where the cell is wide enough, it may have lost its field by splitting into columns that are polarised in opposite directions, in a pattern that depends on the cell and can differ between the joined cell and the film alone. The comparison with measurements had nearly rigid films, and doesn't test a freed one."]}, "run_times": ["structure search with the learned potential PET-MAD and D3 (367 atoms): 1,500 s on 16 vCPUs (AMD EPYC).", "r²SCAN+rVV10 potentials and edges of a bulk crystal in our DFT code, 2 runs (5 to 8 atoms): 8 s each on 16 vCPUs (Intel Xeon).", "HSE06 band edges of a bulk crystal in our DFT code, 2 runs (5 to 8 atoms): 6 to 14 s each on 16 vCPUs (AMD EPYC, Intel Xeon).", "r²SCAN+rVV10 relaxation of a slab in our DFT code (367 atoms): 899 s on 60 vCPUs (Intel Xeon).", "r²SCAN+rVV10 single point of a slab in our DFT code (367 atoms): 826 s on 60 vCPUs (Intel Xeon).", "r²SCAN+rVV10 relaxation of a slab in our DFT code, 2 runs (175 to 192 atoms): 462 to 676 s each on 16 vCPUs (Intel Xeon).", "r²SCAN+rVV10 single point of a slab in our DFT code, 2 runs (175 to 192 atoms): 146 to 320 s each on 16 vCPUs (AMD EPYC, Intel Xeon).", "r²SCAN+rVV10 single point of a slab in our DFT code, 2 runs (367 atoms): 620 to 1,077 s each on 32 vCPUs (Intel Xeon).", "r²SCAN+rVV10 single point of a slab in our DFT code, 3 runs (175 to 192 atoms): 218 to 294 s each on 16 vCPUs (Intel Xeon).", "potentials and band edges of a bulk crystal in our DFT code, in r²SCAN+rVV10, 2 runs (5 to 8 atoms): 4 to 11 s each on 16 vCPUs (AMD EPYC, Intel Xeon).", "r²SCAN+rVV10 relaxation of a slab in our DFT code, by its own optimiser, 2 runs (175 to 367 atoms): 445 to 1,370 s each on 32 vCPUs (Intel Xeon).", "HSE06 band edges of AlGa₃N₄, at listed points and over the zone, in our DFT code (8 atoms): 19 s on 16 vCPUs (AMD EPYC).", "HSE06 band edges of BaTiO₃, at listed points and over the zone, in our DFT code (5 atoms): 9 s on 16 vCPUs (AMD EPYC)."]}